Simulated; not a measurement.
{"formula": "Sr(OH)Br·4H2O", "space_group": "P-1", "property": "effective masses", "method": {"name": "r²SCAN+rVV10 without spin–orbit coupling or phonons, as the bare bands' conductivity masses, averaged over each edge's carriers at 300 K", "program": "The DFT code and BoltzTraP2 26.3.1", "known_error": "We have no test on bands as narrow as its holes', whose masses depend strongly on the functional, and whose real carriers often hop as small polarons, while in our tests the electrons' masses of 12 semiconductors were 8% off HSE06's."}, "notes": ["A carrier's mass is the harmonic mean over directions.", "The distance to the next band is the least at one k-point, among the states within 0.1 eV of the edge.", "Values are capped at 50 mₑ. A heavier mass is only rough, and the interpolation's noise can make it far too light.", "The remaining notes are on the crystal's structure and ground state.", "The gap in r²SCAN+rVV10 is typically 20 to 30% too narrow, by our tests."], "values": {"electron_mass_mₑ": 0.47, "electron_masses_by_direction_mₑ": {"at 18° from [101]": 0.42, "at 3° from [10−1]": 0.45, "at 4° from the normal to the ac plane": 0.57}, "electron_mass_within_layers_mₑ": 0.44, "electron_density_of_states_mass_mₑ": 0.47, "effective_density_of_conduction_states_at_300_K_per_cm3": 8.1e+18, "conduction_bottom_at": "Γ", "distance_to_the_next_conduction_band_eV": 2.06, "hole_mass_mₑ": 4.6, "hole_masses_by_direction_mₑ": {"at 9° from the normal to the ab plane": 1.7, "at 9° from a": 17, "at 2° from the normal to the ac plane": "over 50"}, "hole_mass_within_layers_mₑ": 3.1, "hole_density_of_states_mass_mₑ": 9.9, "effective_density_of_valence_states_at_300_K_per_cm3": 7.9e+20, "valence_top_at": "Γ", "distance_to_the_next_valence_band_eV": 0.17}, "structure": {"cell": {"a": 5.933, "b": 7.537, "c": 7.645, "alpha": 89.93, "beta": 72.13, "gamma": 88.46}, "sites": [["Sr", "2i", 0.1732, 0.4586, 0.2162], ["O", "2i", 0.142, 0.6585, 0.9347], ["O", "2i", 0.1765, 0.6608, 0.5021], ["O", "2i", 0.1973, 0.318, 0.6823], ["O", "2i", 0.4578, 0.3343, 0.9056], ["O", "2i", 0.4794, 0.3129, 0.3491], ["H", "2i", 0.1042, 0.7817, 0.972], ["H", "2i", 0.1281, 0.2005, 0.6992], ["H", "2i", 0.1457, 0.7819, 0.4699], ["H", "2i", 0.2928, 0.6648, 0.8279], ["H", "2i", 0.3079, 0.3198, 0.5508], ["H", "2i", 0.3142, 0.6709, 0.5526], ["H", "2i", 0.3641, 0.3265, 0.8179], ["H", "2i", 0.4727, 0.7845, 0.0951], ["H", "2i", 0.4586, 0.1887, 0.3271], ["Br", "2i", 0.1634, 0.0098, 0.2133]], "relaxed_in": "r²SCAN+rVV10", "starting_structure": "a guess, made by putting other elements into another crystal's structure, and relaxing or resizing it with learned potentials"}, "ground_state": {"method": "r²SCAN+rVV10", "program": "dft", "energy_above_hull_meV_per_atom": 0, "magnetic_order": "none"}, "notes_on_the_results": {"notes": ["Holes, whose edge lies at Γ: 1.71 mₑ at 9° from the normal to the ab plane, 16.9 at 9° from a and 110 at 2° from the normal to the ac plane, with a harmonic mean of 4.59. Within the layers the mass runs from 1.71 mₑ at 9° from the normal to the ab plane to 17.0 at 9° from a, with a harmonic mean of 3.10. Their density-of-states mass, with all bands and valleys, is 9.94 mₑ. At the edge's own wavevector, the next band lies 0.32 eV lower. Among the states within 0.1 eV of the edge, that vertical distance falls to about 0.17 eV."]}, "run_times": {"this_property": ["r²SCAN+rVV10 single point with band energies, 6 runs (32 atoms, 36 k-points): from 8 s (bands at 1 k-point) to 31 s (bands at 320 k-points) on 16 vCPUs (Intel Xeon), summing to 2.3 min.", "BoltzTraP2, band interpolation and Boltzmann transport (32 atoms, 5 bands, 607 irreducible k-points): 7 s on 4 vCPUs (Intel Xeon).", "Together these used 37 vCPU-minutes."]}}